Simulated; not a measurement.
{"material": "a (110) superlattice of perovskite SrTiO₃ and SrHfO₃, with 2 and 2 planes of cations in turn, stress-free", "wanted": "its energy against competing phases", "series": ["a (110) superlattice of perovskite SrTiO₃ and another oxide, with 2 and 2 planes of cations in turn, stress-free: that oxide changes", "a (110) superlattice of perovskite SrTiO₃ and SrHfO₃, stress-free: the number of planes of each changes", "a (hkl) superlattice of perovskite SrTiO₃ and SrHfO₃, with 2 and 2 planes of cations in turn, stress-free: the layers' plane changes"], "method": "Plane-wave PAW DFT in VASP 6.6.1 (a patched build, r10), at 0 K and without spin, in a neutral periodic cell, Sr₁₆Ti₈Hf₈O₄₈. It has a cutoff of 600 eV, mostly the GW potentials, a correction for Pulay stress, and 4 k-points, moved a quarter of a step off Γ. The learned potential PET-MAD searched for distortions from 34 shaken starts, and PBEsol relaxed its lowest 3 minima and went on from the lowest. Each functional relaxed the atoms and the lattice itself, and went on downhill wherever a vibration at Γ was unstable, alone or with a strain, whose stiffness was taken from the learned potential. So only distortions with this cell's period were tried. Each other phase has its own search and relaxations, in a cell and on a k-mesh of its own. HSE06's energies are for the r²SCAN+rVV10 structures, as PBEsol's on a fine k-mesh plus the hybrid's change from it on a coarse one.", "definitions": "A formula unit is that of the undoped host, SrTiO₃, with its share of any added or missing atoms. Energies have no zero-point or thermal part, and no surfaces. A cell's framework is the bonds of the cations on Ti's sites, up to 1.3 times each one's mean length. The cell counts as its phase while it keeps most of the ideal framework's bonds, gains few others, and keeps roughly its shape, so it may be tilted, distorted, or rebuilt around a dopant. Coordinations are Hoppe's effective ones. Other compounds of these elements, which weren't tried, may lie lower.", "known_errors": ["These energies have no check against measurements for such oxides.", "No superlattice has a check against measurements.", "In four cases, finer k-meshes moved these energies by up to 1.5 meV per formula unit (6% of that difference), and HSE06's by up to 4 meV (1% of that one).", "The learned potential slightly favours polar forms. Of the first 135 cells that were searched again from another seed, two ended lower, by 1 and 4 meV per formula unit. "], "a_formula_unit_could_split_into": {"perovskite SrTiO₃": 0.5, "perovskite SrHfO₃": 0.5}, "its energy over the compounds into which it could split, in meV per formula unit": {"r²SCAN+rVV10": 74.2, "PBEsol": 69.5, "LDA": 81.4, "HSE06": 68.9, "methods_agree_on_the_sign": "yes"}, "each_phase_in_r²SCAN+rVV10": {"perovskite": {"space_group": "Pc", "a_b_c_A": [3.984, 3.984, 4.027], "volume_per_formula_unit_A3": 63.91, "mean_bond_A_and_coordination": {"Sr": [2.713, 9.5], "Ti": [1.948, 5.5], "Hf": [2.061, 6.0]}, "framework's_bonds": {"ideal": 96, "lost": 0, "new": 0}, "largest_shift_from_an_ideal_site_A": 0.41, "HSE06_gap_eV": 4.27}, "perovskite SrTiO₃": {"space_group": "Cc", "a_b_c_A": [3.899, 3.899, 3.894], "volume_per_formula_unit_A3": 59.2, "mean_bond_A_and_coordination": {"Sr": [2.743, 11.7], "Ti": [1.949, 5.9]}, "framework's_bonds": {"ideal": 24, "lost": 0, "new": 0}, "largest_shift_from_an_ideal_site_A": 0.13, "HSE06_gap_eV": 3.49}, "perovskite SrHfO₃": {"space_group": "Pnma", "a_b_c_A": [4.078, 4.078, 4.071], "volume_per_formula_unit_A3": 67.69, "mean_bond_A_and_coordination": {"Sr": [2.687, 8.2], "Hf": [2.078, 6.0]}, "framework's_bonds": {"ideal": 24, "lost": 0, "new": 0}, "largest_shift_from_an_ideal_site_A": 0.41, "HSE06_gap_eV": 5.86}}, "run_times": ["a search with the learned potential PET-MAD, 3 runs (20 to 80 atoms): 61 to 653 s each on 16 vCPUs (AMD EPYC).", "PBEsol relaxation in VASP, 5 runs (80 atoms): 990 to 2,385 s each on 32 vCPUs (AMD EPYC, Intel Xeon).", "PBEsol forces on displaced atoms in VASP, 16 runs (80 atoms): 2,546 to 5,785 s each on 32 vCPUs (AMD EPYC, Intel Xeon).", "r²SCAN+rVV10 relaxation in VASP (80 atoms): 5,255 s on 32 vCPUs (Intel Xeon).", "perturbation theory in VASP, with no result as it ran out of memory: 5,545 s on 32 vCPUs (AMD EPYC).", "PBEsol permittivity and Born charges by perturbation theory in VASP, 2 runs (80 atoms): 8,571 to 22,822 s each on 32 vCPUs (AMD EPYC).", "r²SCAN+rVV10 forces on displaced atoms in VASP, 16 runs (80 atoms): 1,232 to 1,929 s each on 32 vCPUs (AMD EPYC, Intel Xeon).", "r²SCAN+rVV10 relaxation under constant forces in VASP (80 atoms): 3,964 s on 32 vCPUs (AMD EPYC).", "r²SCAN+rVV10 levels on a fine mesh in VASP (80 atoms): 2,222 s on 32 vCPUs (AMD EPYC).", "PBEsol relaxation under constant forces in VASP (80 atoms): 1,539 s on 32 vCPUs (AMD EPYC).", "PBEsol levels on a fine mesh in VASP, 2 runs (80 atoms): 1,196 to 1,490 s each on 32 vCPUs (AMD EPYC, Intel Xeon).", "LDA relaxation in VASP (80 atoms): 1,285 s on 32 vCPUs (Intel Xeon).", "LDA forces on displaced atoms in VASP, 5 runs (80 atoms): 1,136 to 1,954 s each on 32 vCPUs (AMD EPYC, Intel Xeon).", "LDA permittivity and Born charges by perturbation theory in VASP (80 atoms): 19,479 s on 32 vCPUs (Intel Xeon).", "LDA relaxation under constant forces in VASP (80 atoms): 3,550 s on 32 vCPUs (Intel Xeon).", "LDA levels on a fine mesh in VASP (80 atoms): 1,470 s on 32 vCPUs (AMD EPYC).", "HSE06 single point in VASP, 3 runs (20 to 80 atoms): 371 to 2,414 s each on 32 vCPUs (AMD EPYC, Intel Xeon).", "dielectric-dependent hybrid single point in VASP (80 atoms): 3,310 s on 32 vCPUs (AMD EPYC).", "PBEsol relaxation in VASP, 4 runs (20 atoms): 121 to 316 s each on 16 vCPUs (AMD EPYC, Intel Xeon).", "PBEsol forces on displaced atoms in VASP, 4 runs (20 atoms): 451 to 1,289 s each on 16 vCPUs (AMD EPYC, Intel Xeon).", "r²SCAN+rVV10 relaxation in VASP, 3 runs (20 atoms): 293 to 1,237 s each on 16 vCPUs (AMD EPYC).", "PBEsol permittivity and Born charges by perturbation theory in VASP, 2 runs (20 atoms): 544 to 1,308 s each on 16 vCPUs (AMD EPYC).", "r²SCAN+rVV10 forces on displaced atoms in VASP, 5 runs (20 atoms): 593 to 840 s each on 16 vCPUs (AMD EPYC).", "LDA relaxation in VASP, 2 runs (20 atoms): 301 to 856 s each on 16 vCPUs (AMD EPYC).", "LDA forces on displaced atoms in VASP, 5 runs (20 atoms): 120 to 584 s each on 16 vCPUs (AMD EPYC).", "PBEsol levels on a fine mesh in VASP, 2 runs (20 atoms): 176 to 229 s each on 16 vCPUs (AMD EPYC)."]}